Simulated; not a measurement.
{"property": "segregation of a dopant, solute or vacancy to a planar fault", "host": "TiSi2", "host_structure": "C54", "fault": "stacking fault on (0 0 1), with a shift of 1/4[1 1 0]", "guest": "a vacancy of Si", "series": ["Guests on sites of Si at the stacking fault on (0 0 1), with a shift of 1/4[1 1 0] in C54 TiSi2"], "definition": "A segregation energy is that of the cell with the guest at a site, less that with it at the reference, 11.8 Å from the fault's middle. A negative one means that the fault binds the guest.", "method": "r²SCAN, with plane waves and PAW, in a fixed periodic cell of 108 sites, in which the faults lie 26 Å apart and the guest 8.2 Å from its images. The learned potential PET-MAD, which knows no charge, relaxed 15 starts, with the guest or its neighbours pushed off each site. r²SCAN relaxed every atom, from each ideal site, keeping each start's symmetry. The plane waves faded out smoothly about a cutoff of 360 eV, with Gaussian smearing of 0.2 eV, and energies are taken to zero width. It was relaxed on 3×3×1 k-points, and its energy is on 9×9×2. The DFT code's search for lower electronic states ran on each final structure, on the coarser mesh, and included magnetic ones. PBEsol and RPBE repeated the main sites as single points on r²SCAN's structures, at 330 and 330 eV. The structures were scaled by 0.996 for PBEsol and 1.011 for RPBE, which brings the pure host to that functional's own volume. There is no spin–orbit coupling, and no vibration or temperature. Neighbours are listed out to 3.07 Å, or to 1.22 times the nearest one's distance if that is more.", "known_errors": "These segregation energies haven't been checked against measurements. Wider or longer cells, or denser k-meshes, moved the energies of ten substitutional solutes in nonmagnetic elemental metals by 0.005 eV (5%) on average, and at most by 0.02. Larger cells weren't tried in compounds. A search with three times the starts and no symmetry changed one of 13 cases drawn at random, none of them an interstitial, by over 0.01 eV. That was Ni in TiN, by 0.06, which can leave its site in several directions. A metal's expansion is an estimate, corrected by the finer mesh's stress and a guessed stiffness, and can differ by 0.05 Å from its relaxed structure's.", "segregation_energy_on_the_site_nearest_the_fault's_middle_eV": {"r2SCAN": -0.034, "PBEsol": -0.039, "RPBE": -0.02}, "agreement": "The methods agree on the sign. They span 0.019, or 61% of their mean size.", "lowest_site_near_the_fault": {"height_ang": 5.35, "segregation_energy_eV": {"r2SCAN": -0.072, "PBEsol": -0.066, "RPBE": -0.062}}, "sites": [{"height_ang": 1.06, "segregation_energy_eV": {"r2SCAN": -0.034, "PBEsol": -0.039, "RPBE": -0.02}, "r2SCAN": {"without_the_guest": {"neighbours_ang": "1 Si at 2.511, 1 Si at 2.549, 1 Ti at 2.569, 1 Ti at 2.574, 1 Si at 2.658, 1 Ti at 2.710, 1 Ti at 2.740, 1 Si at 2.751, 1 Ti at 2.804, 1 Si at 2.846", "bader_charge_e": -0.62}, "neighbours_ang": "1 Ti at 2.528, 1 Ti at 2.554, 1 Si at 2.558, 2 Si at 2.599, 1 Si at 2.663, 1 Si at 2.734, 1 Ti at 2.761, 1 Ti at 2.815, 1 Ti at 2.827", "segregation_on_the_coarser_mesh_eV": -0.088}}, {"height_ang": 3.21, "segregation_energy_eV": {"r2SCAN": 0.018, "PBEsol": 0.009, "RPBE": 0.027}, "r2SCAN": {"without_the_guest": {"neighbours_ang": "1 Si at 2.511, 1 Si at 2.539, 1 Ti at 2.551, 1 Ti at 2.558, 1 Si at 2.679, 1 Ti at 2.720, 1 Si at 2.749, 1 Ti at 2.759, 1 Ti at 2.775, 1 Si at 2.826", "bader_charge_e": -0.63}, "neighbours_ang": "1 Ti at 2.501, 1 Ti at 2.531, 2 Si at 2.565, 1 Si at 2.611, 1 Si at 2.670, 1 Si at 2.728, 1 Ti at 2.761, 1 Ti at 2.798, 1 Ti at 2.828", "segregation_on_the_coarser_mesh_eV": -0.008}}, {"height_ang": 5.35, "segregation_energy_eV": {"r2SCAN": -0.072, "PBEsol": -0.066, "RPBE": -0.062}, "r2SCAN": {"without_the_guest": {"neighbours_ang": "1 Si at 2.518, 1 Si at 2.539, 1 Ti at 2.554, 1 Ti at 2.562, 1 Si at 2.656, 1 Ti at 2.727, 1 Ti at 2.740, 1 Si at 2.786, 1 Ti at 2.786, 1 Si at 2.812", "bader_charge_e": -0.62}, "neighbours_ang": "1 Si at 2.491, 1 Si at 2.522, 1 Ti at 2.539, 1 Ti at 2.560, 1 Si at 2.563, 1 Si at 2.677, 1 Si at 2.698, 1 Ti at 2.774, 1 Ti at 2.793, 1 Ti at 2.863", "segregation_on_the_coarser_mesh_eV": -0.073}}, {"height_ang": 9.62, "segregation_energy_eV": {"r2SCAN": 0.001}, "r2SCAN": {"without_the_guest": {"neighbours_ang": "2 Si at 2.521, 2 Ti at 2.546, 1 Si at 2.677, 2 Ti at 2.739, 1 Ti at 2.775, 2 Si at 2.787", "bader_charge_e": -0.62}, "neighbours_ang": "3 Si at 2.525, 1 Ti at 2.531, 1 Ti at 2.536, 2 Si at 2.686, 2 Ti at 2.783, 1 Ti at 2.848", "segregation_on_the_coarser_mesh_eV": 0.002}}, {"height_ang": 11.75, "role": "the reference", "stands_at_eV": 0.0, "r2SCAN": {"without_the_guest": {"neighbours_ang": "2 Si at 2.521, 2 Ti at 2.546, 1 Si at 2.675, 2 Ti at 2.738, 1 Ti at 2.777, 2 Si at 2.789", "bader_charge_e": -0.62}, "neighbours_ang": "2 Si at 2.526, 1 Si at 2.529, 2 Ti at 2.532, 2 Si at 2.687, 2 Ti at 2.783, 1 Ti at 2.847"}}], "relaxation_volume_at_the_reference_from_the_cell's_pressure_r2SCAN_ang3": -0.2, "clean_fault_r2SCAN": {"energy_mJ_per_m2": 186, "expansion_along_the_normal_ang": 0.08, "volume_for_each_site_ang3": 14.01}, "perfect_crystal_r2SCAN": {"space_group": "Fddd (70)", "unstrained_cell_to_which_the_indices_refer": {"a_ang": 8.228, "b_ang": 4.778, "c_ang": 8.523, "alpha": 90.0, "beta": 90.0, "gamma": 90.0}, "bulk_modulus_at_fixed_shape_and_sites_GPa": 151}, "structures_r2SCAN": {"about": "The atoms are those nearest the guest, in Å from it, with z along the fault's normal.", "cell_ang": [[7.115, 4.132, 0.0], [-7.157, 4.132, 0.0], [-1.179, -2.066, 25.653]], "at_a_height_of_1.06_ang": ["Ti -1.114 -0.683 -2.164", "Ti 1.176 -0.741 2.143", "Si -1.181 0.633 2.179", "Si 1.278 0.609 -2.179", "Si -2.211 -1.367 0.036", "Si 0.054 2.662 -0.008", "Si 2.359 -1.383 -0.010", "Ti -2.388 1.386 0.032", "Ti 2.453 1.380 0.014", "Ti 0.057 -2.827 0.030", "Si 1.146 1.960 2.106", "Si -1.145 2.041 -2.116", "Si 1.205 -2.016 -2.129", "Si -1.187 -2.113 2.142", "Si -3.506 0.621 -2.141", "Ti 1.228 3.396 -2.165", "Ti -3.570 -0.752 2.142", "Si 3.609 0.626 2.148", "Ti 3.633 -0.739 -2.170", "Si 1.256 -3.517 2.146", "Ti 0.043 1.348 -4.300", "Si 1.219 0.638 4.293", "Si 0.078 -1.420 -4.305", "Ti -1.184 -0.752 4.313", "Si 3.533 -2.103 2.145"], "at_the_reference": ["Si 2.183 1.267 -0.001", "Si 1.126 -0.736 -2.140", "Si -0.092 1.347 2.138", "Ti -1.193 0.666 -2.131", "Ti -0.018 -1.367 2.133", "Si -0.051 -2.685 -0.015", "Si -2.360 1.289 0.014", "Ti -0.064 2.782 0.002", "Ti 2.385 -1.437 -0.007", "Ti -2.462 -1.430 -0.003", "Si 2.324 -0.008 2.106", "Si 1.145 2.022 -2.110", "Si -2.344 -0.013 2.107", "Si -1.172 -2.027 -2.111", "Ti 3.521 0.664 -2.118", "Si 2.326 -2.802 2.128", "Si -1.276 3.416 -2.130", "Si -3.627 -0.735 -2.137", "Si -2.443 -2.787 2.133", "Ti 1.149 0.680 4.270", "Ti 1.164 0.667 -4.276", "Si -1.240 -0.716 -4.273", "Si -1.245 -0.721 4.275", "Si -0.009 -4.113 2.124", "Si -3.577 2.035 -2.130"]}, "run_times": ["r²SCAN relaxation of the perfect crystal, in the DFT code (6 atoms): 77 s on 8 vCPUs (AMD EPYC).", "a search of a boundary's structures on the learned potential PET-MAD (36 atoms): 45 s on 16 vCPUs (AMD EPYC).", "r²SCAN relaxation of a fault, with single points of it and of the perfect crystal, in the DFT code (36 atoms): 435 s on 16 vCPUs (AMD EPYC).", "a search of a guest's sites and forms on the learned potential PET-MAD (108 atoms): 35 s on 16 vCPUs (AMD EPYC).", "r²SCAN runs of the wide cell without a guest, in the DFT code, 2 runs (108 atoms): 273 to 363 s each on 16 vCPUs (AMD EPYC, Intel Xeon).", "r²SCAN relaxation and single point of a guest at one site, in the DFT code, 5 runs (107 atoms): 403 to 846 s each on 16 vCPUs (AMD EPYC, Intel Xeon, Intel Xeon 6975P-C).", "PBEsol search for the perfect crystal's volume, in the DFT code (6 atoms): 32 s on 8 vCPUs (AMD EPYC).", "PBEsol single points on r²SCAN's structures, in the DFT code, 4 runs (107 atoms): 204 to 353 s each on 16 vCPUs (AMD EPYC, Intel Xeon).", "RPBE search for the perfect crystal's volume, in the DFT code (6 atoms): 28 s on 8 vCPUs (AMD EPYC).", "RPBE single points on r²SCAN's structures, in the DFT code, 4 runs (107 atoms): 234 to 590 s each on 16 vCPUs (AMD EPYC, Intel Xeon)."]}